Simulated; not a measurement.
{"material": "amorphous Si₆₆Y₁₉Al₁₅ oxide", "family": "silicate, aluminate and oxynitride glasses", "design": {"Al": 15, "Mg": 0, "Sr": 0, "La": 0, "Y": 19, "Sc": 0, "Ta": 0, "Ti": 0, "nitrogen": 0}, "nominal_atomic_percent": {"Si": 23.32, "Y": 6.71, "Al": 5.3, "O": 64.66}, "method": "One small cell of this glass, which a learned potential quenched from the melt. r²SCAN in the DFT code relaxed the atoms without spin, in a cell whose volume the potential had set, and HSE06 was run on the result. A gap lies between a cell's highest filled and lowest empty levels at Γ, so tail and defect states count. The formation energy is from the elements' crystals and O₂ and N₂ molecules, with no correction. The quench is many orders of magnitude faster than any real melt's, and the glass has no hydrogen or pores, so a deposited film may be denser or lighter. This composition may crystallise or unmix when it is really melted.", "check_against_measurements": "None of these values has been checked against measurements.", "atoms_in_the_cell": {"Al": 5, "O": 53, "Si": 19, "Y": 5}, "shows_crystalline_order": false, "formation_energy_ev_per_atom": -3.082, "r2scan_gap_ev": 4.814, "hse06_gap_ev": 5.901, "relaxation": {"converged": true, "steps": 7, "energy_change_ev": -0.097, "largest_force_left_ev_per_angstrom": 0.027}, "structure_from_the_learned_potential": {"cubic_cell_side_angstrom": 10.511, "positions_angstrom": {"Al": [[7.317, 1.548, 9.987], [4.008, 6.007, 4.027], [9.692, 0.368, 6.387], [1.768, 2.462, 10.45], [1.557, 6.835, 6.433]], "O": [[5.966, 1.563, 0.615], [8.772, 1.936, 6.696], [9.563, 5.152, 9.667], [0.254, 1.668, 10.028], [9.153, 7.401, 8.11], [4.573, 0.24, 4.142], [4.714, 4.353, 4.51], [0.62, 3.17, 6.297], [10.056, 5.395, 3.174], [7.85, 6.926, 3.109], [10.426, 6.407, 5.882], [2.993, 4.036, 6.652], [7.832, 6.925, 5.799], [8.155, 3.105, 9.813], [3.824, 9.122, 0.409], [6.949, 10.246, 3.056], [4.664, 6.575, 0.33], [9.635, 7.198, 1.238], [8.71, 9.851, 7.432], [1.463, 10.257, 0.398], [3.365, 1.426, 0.029], [7.339, 4.71, 4.468], [6.729, 0.53, 5.687], [2.868, 10.174, 8.627], [8.139, 4.932, 1.364], [6.754, 1.341, 8.334], [4.131, 5.132, 8.706], [8.93, 4.83, 7.017], [0.427, 8.56, 3.629], [3.591, 7.514, 2.631], [0.751, 0.357, 7.174], [8.615, 0.557, 0.211], [1.79, 3.411, 4.09], [1.619, 3.279, 1.434], [6.667, 5.266, 9.736], [3.899, 2.538, 2.35], [2.96, 1.713, 5.598], [1.908, 0.246, 3.617], [3.012, 5.129, 2.728], [10.057, 9.278, 9.734], [1.883, 3.518, 9.048], [2.879, 9.745, 5.962], [7.543, 8.77, 9.824], [9.945, 0.305, 4.652], [2.027, 7.13, 0.623], [10.129, 10.425, 1.975], [2.539, 6.515, 5.013], [6.371, 3.05, 6.29], [5.541, 6.797, 4.411], [1.411, 8.264, 7.471], [1.646, 5.837, 7.97], [4.671, 3.827, 0.275], [6.352, 2.272, 3.817]], "Si": [[8.699, 8.941, 8.739], [3.568, 7.584, 1.018], [7.108, 1.666, 6.809], [7.056, 6.391, 4.464], [2.708, 4.61, 8.138], [9.041, 6.439, 6.774], [2.911, 10.278, 10.24], [4.6, 2.327, 0.882], [6.172, 0.64, 4.126], [3.089, 0.32, 4.764], [2.13, 3.074, 5.67], [8.946, 6.083, 2.189], [0.354, 10.149, 3.49], [1.943, 9.792, 7.308], [10.325, 0.207, 0.237], [5.062, 5.224, 10.038], [6.08, 3.582, 4.76], [8.111, 4.672, 10.26], [2.631, 3.568, 2.657]], "Y": [[0.354, 7.001, 9.731], [1.398, 6.845, 2.926], [9.692, 4.185, 4.997], [8.033, 9.269, 1.496], [10.004, 3.247, 8.334]]}}, "structure_relaxed_by_dft": {"cubic_cell_side_angstrom": 10.511, "positions_angstrom": {"Al": [[7.318, 1.543, 9.981], [4.013, 6.024, 4.016], [9.664, 0.346, 6.392], [1.759, 2.468, 10.477], [1.558, 6.843, 6.413]], "O": [[5.966, 1.546, 0.612], [8.775, 1.933, 6.724], [9.552, 5.15, 9.641], [0.254, 1.667, 10.021], [9.125, 7.396, 8.114], [4.561, 0.231, 4.168], [4.709, 4.382, 4.546], [0.636, 3.181, 6.288], [10.049, 5.361, 3.184], [7.876, 6.933, 3.074], [10.416, 6.453, 5.869], [3.034, 3.975, 6.692], [7.832, 6.939, 5.768], [8.161, 3.104, 9.813], [3.844, 9.128, 0.379], [6.936, 10.266, 3.069], [4.691, 6.565, 0.381], [9.73, 7.147, 1.25], [8.681, 9.849, 7.467], [1.469, 10.25, 0.404], [3.35, 1.431, 0.038], [7.328, 4.723, 4.451], [6.733, 0.549, 5.696], [2.848, 10.179, 8.618], [8.142, 4.946, 1.34], [6.741, 1.339, 8.342], [4.095, 5.182, 8.736], [8.931, 4.847, 6.994], [0.418, 8.57, 3.613], [3.555, 7.57, 2.618], [0.724, 0.321, 7.17], [8.611, 0.533, 0.18], [1.873, 3.402, 4.109], [1.63, 3.276, 1.467], [6.66, 5.26, 9.722], [3.932, 2.545, 2.341], [2.938, 1.659, 5.649], [1.894, 0.249, 3.629], [3.056, 5.141, 2.69], [10.064, 9.263, 9.734], [1.874, 3.54, 9.082], [2.824, 9.682, 5.937], [7.549, 8.726, 9.884], [9.932, 0.303, 4.651], [2.057, 7.139, 0.574], [10.118, 10.431, 1.964], [2.534, 6.517, 4.99], [6.395, 3.075, 6.3], [5.553, 6.828, 4.341], [1.415, 8.244, 7.502], [1.623, 5.798, 7.928], [4.682, 3.822, 0.262], [6.31, 2.283, 3.838]], "Si": [[8.673, 8.931, 8.77], [3.58, 7.599, 1.007], [7.099, 1.683, 6.823], [7.059, 6.408, 4.43], [2.708, 4.603, 8.142], [9.033, 6.466, 6.754], [2.91, 10.274, 10.228], [4.61, 2.322, 0.874], [6.152, 0.651, 4.147], [3.07, 0.29, 4.777], [2.158, 3.047, 5.689], [8.971, 6.063, 2.184], [0.35, 10.155, 3.491], [1.928, 9.777, 7.308], [10.327, 0.193, 0.232], [5.06, 5.233, 10.046], [6.066, 3.601, 4.78], [8.103, 4.67, 10.247], [2.674, 3.581, 2.663]], "Y": [[0.386, 7.029, 9.705], [1.384, 6.867, 2.893], [9.679, 4.164, 5.002], [8.029, 9.274, 1.528], [10.011, 3.286, 8.329]]}}, "run_times": ["a learned potential's quench at 7 K/ps in LAMMPS, 4 melts to a run, 4 runs (399 atoms): 3,776 to 3,981 s each on 4 vCPUs (AMD EPYC).", "a learned potential's quench of 6 small cells in LAMMPS (82 atoms): 234 s on 4 vCPUs (AMD EPYC).", "r²SCAN relaxation, 6 runs (82 atoms): 28 to 155 s each on 16 vCPUs (AMD EPYC, Intel Xeon).", "r²SCAN single point, 6 runs (82 atoms): 5 to 19 s each on 16 vCPUs (AMD EPYC, Intel Xeon).", "HSE06 single point, 6 runs (82 atoms): 10 to 29 s each on 16 vCPUs (AMD EPYC, Intel Xeon)."]}